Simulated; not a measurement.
{"film": "amorphous In–Ga–Zn oxide (In:Ga:Zn = 1:3:6)", "defect": "one added O", "series": "Added O atoms in amorphous In–Ga–Zn oxide (In:Ga:Zn = 1:3:6), from site to site", "method": "Plane-wave PAW DFT in our DFT code, at the one k-point (¼, ¼, ¼) and at the film's own fixed lattice. r²SCAN found the structures, with the middle of a smooth cutoff at 330 eV in the searches and then at 540 eV. HSE06, DD-PBE0 and HISS are single points at those structures, at 510 eV. DD-PBE0 has 1/ε∞ = 0.288 of exact exchange, by the film's calculated ε∞, and HISS is a double range-separated hybrid. An even number of electrons was relaxed without spin, and then tested for a lower magnetic state in r²SCAN, but in the hybrids only at a peroxide's saddles with a narrow gap. \"HSE06, relaxed\" is no single point, but has each structure converged again in HSE06. At each charge DFT relaxed starting structures about the site. Where a first round of those gave a form of the wanted sort, with an even number of electrons, a learned potential proposed more. The lowest form of that sort was taken, which needn't be the lowest in the cell. Where hops were searched, it then settled, step by step, into any lower minimum that it reaches with its charge kept, either over less than 0.2 eV or, if that minimum is no hop away, by a way no higher than its lowest hop. The film wasn't annealed about it. At −2 the added O is an oxide ion like the rest, and is taken to be the one that is left over when all O are matched to the perfect film's sites by the least movement. At 0 two O are bonded, as a peroxide. The first starts lay within about 3.5 Å of the chosen O, and were followed wherever they relaxed to. The charge −1, which has one hole within 4.2 Å of the added O, was searched from their forms. A single hole counts as trapped if two atoms have at least 0.45 of its spin in r²SCAN, by Hirshfeld's moments. r²SCAN tends to spread a hole, and to distort the film too little about it. It may find none where a hybrid would, and the hybrids' single points may bind one too weakly. That, or a missed form, would make the correlation energy U too low. So a hole was also relaxed in HSE06 directly, with the metals pushed back from one O near the defect, and the spin set there. It began from r²SCAN's lowest minimum, or from the form with no hole, and r²SCAN's starts may include its result. In \"HSE06, relaxed\", levels and comparisons between sites take the lower of the two forms, unless that hole went over 4.2 Å away. Where it's over 0.1 eV the lower, those comparisons leave out the other methods' values that involve this charge, as a film's means always do. They leave out those values in every method where HSE06's hole didn't stay at the defect, and r²SCAN's lies over 0.2 eV above one that spread or went elsewhere. A hop moves the defect by over 1.5 Å, or changes which anions are bonded to each other. It keeps its charge all the way, and in r²SCAN has a barrier back of at least 0.15 eV. Ways on which the charge leaves for a band weren't aimed at, and don't count. An oxide ion often moves by pushing on the next, so any O within 3 Å of it may make that move. But where the spare's own place moves no more than 1.5 Å, it's called a rearrangement, and isn't ranked among the ion's hops. A peroxide's paths were searched without spin, so a lower one on which its two holes part would be missed. A hop's barrier is r²SCAN's highest saddle over the start, with no zero-point energy or correction for images. Where it has several, those within 0.1 eV of that one were tested too, and some lower ones, as where its prefactor is large. So was every saddle at which a peroxide's bond is over 1.6 Å long, or shared with a third O, as the hybrids raise those. Its rate adds the waiting time over any of them that lengthens the wait by a quarter or more in some method. An untested one may still be the slowest. A rate is along that one way, and counts no time in any minimum but the start. A hop's end may fall further. A single hop may be undone, so these aren't the activation energies of diffusion. Climbing-image nudged elastic bands (NEBs) ran towards the likeliest neighbouring minima. A saddle was sought at each hump, and any that converged was relaxed down both sides, until saddles, or NEBs with no hump, joined the two ends, or a few rounds had run. The lowest hops found are given, with each sort of end in turn. Rates are from harmonic transition-state theory with quantum modes and no thermal expansion, times Skodje and Truhlar's tunnelling factor for a parabolic barrier. A prefactor is one saddle's rate divided by exp(−barrier/kT), so it includes the zero-point energy, which the barrier leaves out. Every method's rate has r²SCAN's prefactor, in which any other mode within 15 cm⁻¹ of zero counts as 15. The modes are the whole cell's, at the lower cutoff. Structures and charges are r²SCAN's. A way that was still unjoined after a few rounds of NEBs was dropped, unless those put it under every joined hop, in which case more were run. In, Ga and Zn count as bonded to O, F or N within 2.65, 2.35 and 2.5 Å, and to Cl within 0.35 more. Two anions are bonded within 2.1 Å, or 2.3 with Cl. A metal's count of O leaves out an added O₂. Its bond to O is broken or made if it passes that length by 0.15 Å on both sides.", "film's_making": "The film is modelled by 8 cubic, periodic and stoichiometric cells of 154 atoms, with no surface and no hydrogen of their own. A learned potential cooled each from a melt, at 10 K/ps from 1,900 to 700 K, at no pressure. r²SCAN relaxed the cells to zero pressure, though a cube keeps a shear stress of about 1 GPa, and aged them: it put a vacancy (neutral, and +2) or a proton at each O, or a hydride beside each metal atom, relaxed, undid that and relaxed again, and kept any form that was over 0.04 eV lower with no O–O or metal–metal bond. A wider search can still find lower ones. A sputtered or ALD film isn't made so, and its structure may differ.", "known_errors": "At 14 sites of seven such defects in two compositions, r²SCAN's search was repeated with about twice the starts and paths. Two, of F and Cl in an O's place, found lower starts and hadn't ended. Of the others' 14 lowest barriers, eight stayed within 0.05 eV, and six fell, by 3 to 23%, so a lower hop is often missed. Converged again in cells four times as large, in r²SCAN at the lower cutoff, 13 barriers moved by 0.06 eV (root mean square; 4% of their mean), and one of them by about 20%. Another, which moves 26 atoms, didn't converge there. At the same structures, 94 r²SCAN barriers, none of them O₂'s, differed in VASP by 0.05 eV (root mean square; 4% of their mean), and the oxide ion's by 9%. Against the RPA at the same structures, 131 barriers of F, Cl, N₂ and the oxide ion differed by 8% in r²SCAN, 4% in HSE06, 5% in DD-PBE0 and 14% in HISS (root mean squares, over their mean of 1.3 eV). But 31 of a peroxide were on average 5% under the RPA's in r²SCAN, and 28% over it in HSE06, 33% in DD-PBE0 and 55% in HISS. These defects' prefactors weren't tested, and nor was the harmonic approximation.", "lab_check": "We know of no measured barrier or rate that is surely this defect's, so these values are unchecked.", "cell": {"atoms": "In7 Ga21 Zn42 O84", "side_Å": 12.59, "film's_density_g/cm³": 5.44}, "site": "cell 7, site 73, an O that was chosen at random, apart from its cell's others", "charges": [{"charge": "−2", "start": {"it_is": "an oxide ion", "its_anions": [{"atom": "O", "its_metals_(and_how_many_O_each_has)": "Ga at 1.90 Å (4 O), Zn at 1.94 Å (4 O), Zn at 2.04 Å (4 O), Zn at 2.10 Å (5 O)", "Bader_charge_e": -1.32}]}, "other_charges'_lowest_forms,_with_electrons_at_the_conduction_edge": {"0": {"away_Å": 5.1, "over_this_start,_with_that_move_but_no_barrier_eV": {"r²SCAN": 2.1, "HSE06": 2.52, "DD-PBE0": 3.48, "HISS": 3.45, "HSE06, relaxed": 2.56}}, "−1": {"away_Å": 0.5, "over_this_start,_with_that_move_but_no_barrier_eV": {"HSE06, relaxed": 1.45}}}, "search": "43 relaxations at neighbouring places, 29 NEBs and 27 saddles, some of which may be the same, with some steps of its lowest way taken from another search in this cell, whose relaxations and NEBs aren't in these counts", "hops": [{"hop": "the spare oxide ion moves on", "the_spare's_place_moves,_whichever_O_takes_it,_by_Å": 6.14, "saddles_on_the_way": 3, "film's_change": {"furthest_move": "O by 2.15 Å", "move_over_0.5_Å": "6 O, 2 Zn and 1 Ga", "bonds_broken": "1 In–O, 1 Ga–O and 8 Zn–O", "bonds_made": "2 In–O, 2 Ga–O and 7 Zn–O"}, "saddle": {"its_unstable_mode_moves_most": "O", "moving_O's_metals": "Zn at 1.90 Å (4 O), Zn at 1.92 Å (4 O), Zn at 1.93 Å (4 O)", "atoms_within_3.5_Å_of_the_moving_O_xyz": "O 0.00 0.00 0.00; Zn -0.69 1.34 -1.16; Zn 1.86 0.06 0.51; Zn -1.26 -0.62 1.33; O 2.13 -0.54 -1.40; Ga 0.89 -1.93 -1.65; O -2.27 -1.77 0.08; O -2.00 2.08 0.03; O -0.11 -0.51 2.93; O 0.90 2.62 -1.56; O -0.64 -1.65 -2.65; O 0.19 -3.20 -0.45; Zn 1.98 1.21 -2.36; O 2.67 1.89 0.47; O 2.68 -1.35 1.63", "imaginary_wavenumber_cm⁻¹": 60}, "end": {"it_is": "an oxide ion", "its_anions": [{"atom": "O", "its_metals_(and_how_many_O_each_has)": "Zn at 1.99 Å (4 O), Zn at 2.11 Å (4 O), Ga at 2.14 Å (5 O), In at 2.15 Å (6 O), Zn at 2.25 Å (5 O)", "Bader_charge_e": -1.3}]}, "end_over_the_start_eV": {"r²SCAN": 0.83, "HSE06": 0.94, "DD-PBE0": 1.0, "HISS": 1.12, "HSE06, relaxed": 0.95}, "barrier_eV": {"r²SCAN": 1.03, "HSE06": 1.09, "DD-PBE0": 1.12, "HISS": 1.16, "HSE06, relaxed": 1.1}, "barrier's_range_across_methods": {"eV": 0.14, "percent_of_their_mean": 12}, "zero-point_change_eV": -0.04, "other_saddles_that_slow_it": [{"over_r²SCAN's_highest_eV": {"r²SCAN": -0.08, "HSE06": -0.04, "DD-PBE0": -0.02, "HISS": 0.09}, "imaginary_wavenumber_cm⁻¹": 66, "zero-point_change_eV": -0.08, "prefactor_THz": {"100 °C": 150.0, "250 °C": 120.0, "400 °C": 100.0}}], "rates": {"100 °C": {"prefactor_THz": 78.0, "log10_of_the_rate_per_second": {"r²SCAN": 0.0, "HSE06": -0.9, "DD-PBE0": -1.4, "HISS": -2.8, "HSE06, relaxed": -1.0}, "range_in_decades": 2.8}, "250 °C": {"prefactor_THz": 72.0, "log10_of_the_rate_per_second": {"r²SCAN": 3.9, "HSE06": 3.2, "DD-PBE0": 2.9, "HISS": 1.9, "HSE06, relaxed": 3.2}, "range_in_decades": 2.0}, "400 °C": {"prefactor_THz": 69.0, "log10_of_the_rate_per_second": {"r²SCAN": 6.1, "HSE06": 5.5, "DD-PBE0": 5.3, "HISS": 4.5, "HSE06, relaxed": 5.5}, "range_in_decades": 1.6}}, "notes": ["Its rates count the other saddle given too, while the barrier and the prefactor beside them are those of r²SCAN's highest alone. A height over it is from single points at both saddles, as the search left them, with spin tested only at a narrow gap. Relaxed HSE06 takes HSE06's."]}, {"hop": "the spare oxide ion moves on", "the_spare's_place_moves,_whichever_O_takes_it,_by_Å": 6.77, "saddles_on_the_way": 2, "film's_change": {"furthest_move": "O by 4.03 Å", "move_over_0.5_Å": "5 O, 3 Zn and 1 Ga", "bonds_broken": "1 In–O, 1 Ga–O and 8 Zn–O", "bonds_made": "1 In–O, 2 Ga–O and 7 Zn–O"}, "saddle": {"its_unstable_mode_moves_most": "O", "moving_O's_metals": "Zn at 1.89 Å (4 O), Zn at 1.90 Å (3 O), Zn at 2.01 Å (4 O)", "atoms_within_3.5_Å_of_the_moving_O_xyz": "O 0.00 0.00 0.00; Zn 1.21 0.88 1.16; Zn -1.89 -0.03 -0.03; Zn 1.09 0.14 -1.69; O 2.63 -0.49 0.58; O -0.23 1.29 -2.51; O -1.98 -2.02 0.10; Zn 1.90 -2.18 0.41; O -0.03 1.98 2.32; Ga -1.09 -2.49 1.59; O 0.71 -2.57 1.76; Ga -1.20 2.84 1.18; Zn -1.89 0.36 -2.75; O -1.74 2.84 -0.54; O 2.81 1.12 -1.70", "imaginary_wavenumber_cm⁻¹": 34}, "end": {"it_is": "an oxide ion", "its_anions": [{"atom": "O", "its_metals_(and_how_many_O_each_has)": "Ga at 1.93 Å (5 O), Zn at 2.07 Å (5 O), Zn at 2.09 Å (5 O), In at 2.18 Å (5 O)", "Bader_charge_e": -1.32}]}, "end_over_the_start_eV": {"r²SCAN": 0.16, "HSE06": 0.21, "DD-PBE0": 0.25, "HISS": 0.37, "HSE06, relaxed": 0.21}, "barrier_eV": {"r²SCAN": 1.11, "HSE06": 1.17, "DD-PBE0": 1.21, "HISS": 1.3}, "barrier's_range_across_methods": {"eV": 0.19, "percent_of_their_mean": 16}, "zero-point_change_eV": -0.06, "rates": {"100 °C": {"prefactor_THz": 35.0, "log10_of_the_rate_per_second": {"r²SCAN": -1.5, "HSE06": -2.3, "DD-PBE0": -2.8, "HISS": -4.0}, "range_in_decades": 2.6}, "250 °C": {"prefactor_THz": 29.0, "log10_of_the_rate_per_second": {"r²SCAN": 2.8, "HSE06": 2.2, "DD-PBE0": 1.8, "HISS": 0.9}, "range_in_decades": 1.8}, "400 °C": {"prefactor_THz": 27.0, "log10_of_the_rate_per_second": {"r²SCAN": 5.1, "HSE06": 4.7, "DD-PBE0": 4.4, "HISS": 3.7}, "range_in_decades": 1.4}}, "notes": ["At the saddle, a run in relaxed HSE06 failed."]}], "barriers_of_the_other_hops_that_were_found,_in_r²SCAN_at_the_lower_cutoff_eV": [1.19, 1.3, 1.35, 1.87], "notes": ["While its hops were searched, it settled 0.07 eV under the first search's lowest form, in r²SCAN, and they start from there."]}, {"charge": "0", "start": {"it_is": "a peroxide ion", "bonds": ["O–O at 1.480 Å"], "its_anions": [{"atom": "O", "its_metals_(and_how_many_O_each_has)": "Ga at 1.93 Å (4 O), Ga at 1.95 Å (4 O)", "Bader_charge_e": -0.76}, {"atom": "O", "its_metals_(and_how_many_O_each_has)": "Zn at 1.97 Å (4 O), Zn at 2.05 Å (4 O)", "Bader_charge_e": -0.65}]}, "other_charges'_lowest_forms,_with_electrons_at_the_conduction_edge": {"−1": {"away_Å": 4.8, "over_this_start,_with_that_move_but_no_barrier_eV": {"HSE06, relaxed": -1.11}}, "−2": {"away_Å": 5.1, "over_this_start,_with_that_move_but_no_barrier_eV": {"r²SCAN": -2.1, "HSE06": -2.52, "DD-PBE0": -3.48, "HISS": -3.45, "HSE06, relaxed": -2.56}}}, "search": "36 relaxations at neighbouring places, 21 NEBs and 23 saddles, some of which may be the same", "hops": [{"hop": "the O–O bond passes to another pair of O", "saddles_on_the_way": 1, "film's_change": {"furthest_move": "O by 1.83 Å", "move_over_0.5_Å": "1 O and 1 Zn", "bonds_broken": "1 Zn–O", "bonds_made": "2 Zn–O"}, "saddle": {"its_unstable_mode_moves_most": "O", "bonds": ["O–O at 1.888 Å", "O–O at 1.984 Å"], "its_anions": [{"atom": "O", "its_metals_(and_how_many_O_each_has)": "Ga at 1.87 Å (4 O), Ga at 1.88 Å (4 O)", "Bader_charge_e": -1.04}, {"atom": "O", "its_metals_(and_how_many_O_each_has)": "Ga at 1.85 Å (4 O), Zn at 1.93 Å (4 O), Zn at 2.45 Å (5 O)", "Bader_charge_e": -1.05}, {"atom": "O", "its_metals_(and_how_many_O_each_has)": "Zn at 1.93 Å (5 O), Zn at 1.97 Å (4 O)", "Bader_charge_e": -0.64}], "moving_O's_metals": "Zn at 1.93 Å (5 O), Zn at 1.97 Å (4 O)", "atoms_within_3.5_Å_of_the_moving_O_xyz": "O 0.00 0.00 0.00; O -0.39 -1.57 0.98; Zn -1.13 -0.11 -1.57; Zn -0.01 1.15 1.60; O 0.78 1.38 -1.20; Ga 0.37 -2.50 -0.46; O -0.36 -1.87 -1.97; O 1.78 0.55 2.10; O -0.89 2.67 0.58; Zn 2.37 -1.18 1.30; O 2.15 -2.36 -0.26; Ga 0.10 3.07 -0.92; Ga -2.06 -2.30 1.41", "imaginary_wavenumber_cm⁻¹": 312}, "end": {"it_is": "a peroxide ion", "bonds": ["O–O at 1.468 Å"], "its_anions": [{"atom": "O", "its_metals_(and_how_many_O_each_has)": "Ga at 1.88 Å (4 O), Zn at 1.95 Å (4 O)", "Bader_charge_e": -0.75}, {"atom": "O", "its_metals_(and_how_many_O_each_has)": "Zn at 1.96 Å (4 O), Zn at 2.11 Å (5 O)", "Bader_charge_e": -0.64}]}, "end_over_the_start_eV": {"r²SCAN": 0.18, "HSE06": 0.18, "DD-PBE0": 0.17, "HISS": 0.17, "HSE06, relaxed": 0.18}, "barrier_eV": {"r²SCAN": 1.13, "HSE06": 1.57, "DD-PBE0": 1.68, "HISS": 1.97, "HSE06, relaxed": 1.56}, "barrier's_range_across_methods": {"eV": 0.84, "percent_of_their_mean": 53}, "zero-point_change_eV": -0.05, "rates": {"100 °C": {"prefactor_THz": 32.0, "log10_of_the_rate_per_second": {"r²SCAN": -1.8, "HSE06": -7.8, "DD-PBE0": -9.1, "HISS": -13.0, "HSE06, relaxed": -7.6}, "range_in_decades": 11.3}, "250 °C": {"prefactor_THz": 25.0, "log10_of_the_rate_per_second": {"r²SCAN": 2.5, "HSE06": -1.8, "DD-PBE0": -2.7, "HISS": -5.5, "HSE06, relaxed": -1.7}, "range_in_decades": 8.0}, "400 °C": {"prefactor_THz": 23.0, "log10_of_the_rate_per_second": {"r²SCAN": 4.9, "HSE06": 1.6, "DD-PBE0": 0.8, "HISS": -1.4, "HSE06, relaxed": 1.6}, "range_in_decades": 6.3}}}], "barriers_of_the_other_hops_that_were_found,_in_r²SCAN_at_the_lower_cutoff_eV": [1.31, 1.46, 1.74, 2.06, 2.13, 2.13, 2.17], "notes": ["In r²SCAN, HSE06, DD-PBE0, HISS and relaxed HSE06, another charge's lowest form lies under the top of every hop that was found, so it may sooner change its charge in a film that has free electrons. Doing so in place may take more."]}], "note_on_the_runs": "A run of rough relaxations has up to four, with the time of all and the steps of the longest.", "run_times": ["rough r²SCAN relaxations of a search, in our DFT code, 21 runs (155 atoms): 192 to 1,917 s each on 4 vCPUs (AMD EPYC, Intel Xeon).", "rough r²SCAN bands, with their saddles and descents, in our DFT code, 50 runs (155 atoms): 191 to 3,315 s each on 4 vCPUs (AMD EPYC, AMD EPYC 9755, Intel Xeon).", "r²SCAN saddle search and single point, in our DFT code, 3 runs (155 atoms): 188 to 1,086 s each on 8 vCPUs (AMD EPYC, Intel Xeon).", "single points in HSE06, DD-PBE0, HISS, with the search for lower states, in our DFT code, 4 runs (155 atoms): 36 to 62 s each on one H100.", "HSE06 saddle search and single point, in our DFT code, 2 runs (155 atoms): 29 to 37 s each on one H100.", "r²SCAN relaxation and single point, in our DFT code, 3 runs (155 atoms): 144 to 179 s each on 8 vCPUs (AMD EPYC).", "HSE06 relaxation and single point, in our DFT code (155 atoms): 33 s on one H100.", "the whole cell's rough r²SCAN force constants, by finite differences, in our DFT code, 6 runs (155 atoms): 145 to 220 s each on one H100.", "single points in HSE06, DD-PBE0, HISS, with the search for lower states, in our DFT code, 2 runs (155 atoms): 780 to 1,205 s each on 16 vCPUs (AMD EPYC, Intel Xeon).", "HSE06 relaxation and single point, in our DFT code, 2 runs (155 atoms): 370 to 476 s each on 16 vCPUs (AMD EPYC, Intel Xeon).", "single points in r²SCAN, HSE06, DD-PBE0, HISS, with the search for lower states, in our DFT code, 2 runs (155 atoms): 44 to 48 s each on one H100."]}